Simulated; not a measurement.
{"formula": "La2AgS4", "space_group": "P2_1/c", "property": "orbital make-up of the electronic states", "method": {"name": "r²SCAN, with Löwdin's projections of the states", "program": "our DFT code", "known_error": "In our tests on 61 crystals, our DFT code and VASP agreed within 0.05 eV on a centre and 1 point on a share nine times in ten, but another choice of orbitals often changes a share by 10 to 60% of itself, and typically moves a centre by 0.1 eV, or by 0.3 for an early metal's d and 0.7 for a metal's p."}, "notes": ["Our DFT code projects the states on free atoms' orbitals, made orthogonal by Löwdin's method, and our own script averages over energy, so counts and shares are approximate.", "A shell's centre is the mean energy of the middle 80% of its filled states, over all its element's atoms, and its marks are the means around their 10% and 90% points. Its count includes its share of the bonds, so a formally empty shell has one too.", "Energies are from the valence-band top, and states are counted down to −12 eV, or −17 for La 5d and S 3p. A shell may have gaps between its marks, so its centre is a mean and needn't be a level. Weight in a distant band can pull a mark far out, and the centre too.", "The shares of the highest filled and the lowest empty state are means over any states that are degenerate with them. Those within 0.3 eV can differ, since a flatter band nearby can outweigh that state.", "The rest of the states lies in shells that aren't named, such as most elements' outer s, or in no orbital, as between the atoms. Most metals' empty p shells aren't projected on, so their neighbours' counts and shares take in part of that weight.", "The d shell of La is wide enough to take in part of the neighbours' states, so its weight in the filled states can be too high.", "The f shell of La is empty in the free atom, so its count is mixed in from other states, and its weight in the filled states depends much on the projection.", "r²SCAN puts the empty f levels of La too low, so their share of the lowest empty states can be too high.", "The remaining notes are on the crystal's structure and ground state.", "r²SCAN puts Cu's and Ag's filled d levels too high, so such a compound's gap is typically 0.6 to 1.1 eV too narrow, and can close."], "values": {"filled_shells": {"Ag 4d": {"electrons_per_atom": 9.8, "centre_eV": -3.53, "lower_mark_eV": -4.5, "upper_mark_eV": -1.5}, "La 5d": {"electrons_per_atom": 1.8, "centre_eV": null, "lower_mark_eV": null, "upper_mark_eV": -0.9}, "La 4f": {"electrons_per_atom": 0.2, "centre_eV": -1.48, "lower_mark_eV": -4.6, "upper_mark_eV": -0.3}, "S 3p": {"electrons_per_atom": 4.7, "centre_eV": -2.32, "lower_mark_eV": -4.5, "upper_mark_eV": -0.6}}, "shares_within_0.3_eV_of_the_valence_band_top_percent": {"S 3p": 78, "Ag 4d": 9, "La 5d": 7, "La 4f": 4, "the rest": 3}, "shares_within_0.3_eV_of_the_conduction_band_bottom_percent": {"La 5d": 52, "La 4f": 20, "S 3p": 16, "Ag 4d": 1, "the rest": 12}, "shares_of_the_highest_filled_state_percent": {"S 3p": 78, "Ag 4d": 9, "La 5d": 6, "La 4f": 4, "the rest": 3}, "shares_of_the_lowest_empty_state_percent": {"La 5d": 54, "La 4f": 16, "S 3p": 15, "Ag 4d": 1, "the rest": 13}}, "structure": {"cell": {"a": 8.05, "b": 7.553, "c": 10.99, "beta": 103.01}, "sites": [["Ag", "4e", 0.168, 0.1073, 0.4775], ["La", "4e", 0.0597, 0.637, 0.3394], ["La", "4e", 0.4483, 0.6976, 0.1506], ["S", "4e", 0.075, 0.6988, 0.6001], ["S", "4e", 0.2438, 0.1131, 0.7128], ["S", "4e", 0.3332, 0.6021, 0.8823], ["S", "4e", 0.3935, 0.0427, 0.0314]], "relaxed_in": "r²SCAN", "starting_structure": "a guess, made by putting other elements into another crystal's structure, and relaxing or resizing it with learned potentials"}, "ground_state": {"method": "r²SCAN", "program": "our DFT code", "energy_above_hull_meV_per_atom": 28, "magnetic_order": "none"}, "notes_on_the_results": {"notes": ["Part of La 5d lies far down, among the s bands, which pull its lower mark down to −11.7 eV, and can pull its centre too, which comes out at −3.43 eV, so neither is given as a value."]}, "run_times": {"this_property": ["Our DFT code, r²SCAN single point with density of states (28 atoms, 48 k-points, 336-point k-mesh for the density of states): 1.7 min on 16 vCPUs (AMD EPYC)."]}}